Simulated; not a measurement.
{"formula": "LaEuAl3O7", "space_group": "P2_1", "property": "effective masses", "method": {"name": "r²SCAN without spin–orbit coupling or phonons, as the bare bands' conductivity masses, averaged over each edge's carriers at 300 K", "program": "The DFT code and BoltzTraP2 26.3.1", "known_error": "We have no test on magnets or on bands as narrow as its holes', whose masses depend strongly on the functional, and whose real carriers often hop as small polarons."}, "notes": ["A carrier's mass is the harmonic mean over directions.", "The distance to the next band is the least at one k-point, among the states within 0.1 eV of the edge.", "A density-of-states mass is that of one band with both spins which would hold as many carriers.", "Spin–orbit coupling on its heavy atoms can change the masses markedly.", "The moments are held in their order, which a real crystal may have lost at 300 K. Another order, even of nearly the same energy, can halve or double a heavy mass.", "Values are capped at 50 mₑ. A heavier mass is only rough, and the interpolation's noise can make it far too light.", "r²SCAN puts europium's filled 4f states too high, so the holes here may be theirs where a real crystal's aren't.", "Coordinates of k are in the reciprocal axes of the conventional cell.", "The remaining notes are on the crystal's structure and ground state.", "r²SCAN can make the volume of a compound of divalent Eu 5% too small.", "r²SCAN puts europium's filled 4f states too high, so the real gap may be much wider than r²SCAN's.", "r²SCAN can choose the wrong magnetic order, or give one to a crystal that really has none."], "caution": "Some of these results are doubtful; see the notes after them.", "structure": {"cell": {"a": 5.229, "b": 7.883, "c": 7.884, "beta": 90.11}, "sites": [["La", "2a", 0.0072, 0, 0.0932], ["Eu", "2a", 0.0113, 0.3239, 0.4167], ["Al", "2a", 0.4611, 0.8037, 0.8941], ["Al", "2a", 0.4644, 0.5174, 0.6082], ["Al", "2a", 0.4995, 0.1606, 0.7538], ["O", "2a", 0.2045, 0.0176, 0.3774], ["O", "2a", 0.2071, 0.3002, 0.0976], ["O", "2a", 0.3005, 0.7417, 0.0834], ["O", "2a", 0.3103, 0.3284, 0.676], ["O", "2a", 0.3138, 0.9999, 0.8495], ["O", "2a", 0.3258, 0.5682, 0.4115], ["O", "2a", 0.3271, 0.6638, 0.7483]], "relaxed_in": "r²SCAN", "starting_structure": "a guess, made by putting other elements into another crystal's structure, and relaxing or resizing it with learned potentials"}, "values": {"electron_mass_mₑ": 0.52, "electron_masses_by_direction_mₑ": {"at 4° from [101]": 0.5, "along b": 0.51, "at 27° from [10−1]": 0.54}, "electron_density_of_states_mass_mₑ": 0.32, "effective_density_of_conduction_states_at_300_K_per_cm3": 4.6e+18, "conduction_bottom_at": "Γ", "distance_to_the_next_conduction_band_of_its_spin_eV": 0.73, "distance_to_the_conduction_bottom_of_the_other_spin_eV": 0.15, "hole_mass_mₑ": "over 50", "hole_masses_by_direction_mₑ": {"along b": "over 50", "at 9° from a": "over 50", "at 9° from the normal to the ab plane": "over 50"}, "hole_density_of_states_mass_mₑ": 40, "effective_density_of_valence_states_at_300_K_per_cm3": 6.4e+21, "valence_top_at": "zone-boundary point k = (0, 0, 0.5)", "distance_to_the_next_valence_band_of_its_spin_eV": 0.0, "distance_to_the_valence_top_of_the_other_spin_eV": "over 3"}, "ground_state": {"method": "r²SCAN", "program": "dft", "energy_above_hull_meV_per_atom": 0, "magnetic_order": "ferromagnetic", "kind_of_order_is_decided_in_this_method": false}, "notes_on_the_results": {"notes": ["The valence band comes within 0.02 eV of its top at Γ too.", "Holes, whose edge lies at the zone-boundary point k = (0, 0, 0.5): 110 mₑ along b, 1100 at 9° from a and 2800 at 9° from the normal to the ab plane, with a harmonic mean of 290. Their band comes within 0.02 eV of that edge at Γ, where the gap counts as direct. Their density-of-states mass, that of one band with both spins which would hold as many carriers as all their valleys do, is 40.3 mₑ. At the edge's own wavevector, the next band of its spin lies 0.01 eV lower. Among the states within 0.1 eV of the edge, that vertical distance falls to zero. The other spin's edge lies about 4.75 eV lower.", "The gap of these bands, 0.26 eV, is well under HSE06's, 2.10, so their edges may be other states than the real ones, or have other shapes.", "The remaining notes are on the crystal's structure and ground state.", "The magnetic order is undecided, since the lowest states are too close to rank with confidence.", "The gap depends on the order: in r²SCAN and on the same k-points, another state, with opposed spins and no net moment, has a gap that is 0.07 eV wider."]}, "run_times": {"this_property": ["r²SCAN single point with band energies, 5 runs (24 atoms, 128 k-points, spin-polarised): from 43 s (bands at 53 k-points) to 3.3 min (bands at 320 k-points) on 16 vCPUs (Intel Xeon), summing to 7.5 min.", "BoltzTraP2, band interpolation and Boltzmann transport (24 atoms, 16 bands, 247 irreducible k-points): 5 s on 4 vCPUs (AMD EPYC).", "Together these used 2.0 vCPU-hours."]}}